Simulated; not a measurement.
{"formula": "Ca3EuSb2O", "space_group": "I4mm", "property": "magnetic ground state among collinear orders", "method": {"name": "r²SCAN+rVV10", "program": "dft", "known_error": "On compounds whose moments are Eu's in our tests, it told rightly whether a magnet has a net moment or is an antiferromagnet in 40 of 65, gave a net moment to 25 of the 51 antiferromagnets, and gave moments to all 6 that have no magnetic order. Its competing phases and elements may have used any of our builds. Put on one zero, their energies agreed within 0.13 meV per atom in nine of ten, but about one magnetic run in fifty ended in another state."}, "notes": ["The moments are spins alone, and a site's is that within a sphere whose radius is about 0.4 of its atom's shortest bond.", "A label such as Sb2 counts that element's sites, in the structure's order.", "The values with spin–orbit coupling rest on a further run, with no atom moved and the spins started along c. All the others leave it out.", "The polarisation is averaged over about 0.1 eV.", "r²SCAN can make the volume of a compound of divalent Eu 5% too small."], "caution": "Some of these results are doubtful; see the notes after them.", "values": {"magnetic_order": "ferromagnetic", "kind_of_order_is_decided_in_this_method": false, "net_moment_μB_per_formula_unit": 7.0, "magnetisation_T": 0.45, "site_moments_μB": {"Eu": 6.83, "Sb2": -0.05}, "spin_polarisation_at_fermi_level_percent": 98, "whole_band_gap_of_the_insulating_spin_eV": 1.18, "with_spin_orbit": {"sizes_of_spin_moments_μB": {"Eu": 6.79}, "net_spin_moment_μB_per_formula_unit": 6.97}, "without_it_on_the_same_k_points": {"sizes_of_spin_moments_μB": {"Eu": 6.83}, "net_spin_moment_μB_per_formula_unit": 7.0}, "list_of_orders": [{"order": "spins opposed in half of the Eu–Eu pairs at 4.69 Å and half at 8.86 Å", "energy_meV_per_magnetic_atom": -0.2}, {"order": "parallel spins", "energy_meV_per_magnetic_atom": 0}, {"order": "spins opposed in none of the Eu–Eu pairs at 4.69 Å and all at 8.86 Å", "energy_meV_per_magnetic_atom": 0.4}, {"order": "spins opposed in all of the Eu–Eu pairs at 4.69 Å and half at 8.86 Å", "energy_meV_per_magnetic_atom": 7.6}]}, "structure": {"cell": {"a": 4.693, "c": 16.44}, "sites": [["Ca", "2a", 0, 0, 0], ["Ca", "4b", 0, 0.5, 0.1606], ["Eu", "2a", 0, 0, 0.3299], ["Sb", "2a", 0, 0, 0.525], ["Sb", "2a", 0, 0, 0.8], ["O", "2a", 0, 0, 0.1546]], "relaxed_in": "r²SCAN+rVV10", "starting_structure": "a guess, made by putting other elements into another crystal's structure, and relaxing or resizing it with learned potentials"}, "ground_state": {"method": "r²SCAN+rVV10", "program": "dft", "energy_above_hull_meV_per_atom": 2}, "notes_on_the_results": {"notes": ["By their coarse meshes of k-points, the list's energies can be several meV off.", "The magnetic order is undecided, since the lowest states are too close to rank with confidence. One of them has opposed spins and no net moment, and the values are for another.", "No state is clearly lower than this one, of those found from four collinear starts. The list's distances and energies, per Eu, are from rougher runs with fewer k-points, on the structure relaxed from parallel spins. With the full k-points, and relaxed only where that promised a gain, the best other state lies 0.3 meV per Eu lower. That is so slight that parallel spins are shown by convention.", "It is a half-metal, with its gap in the minority spin. r²SCAN puts europium's filled 4f states too high, which often closes a gap, and then makes its magnetic order and spin polarisation unreliable. In that functional the crystal's electrons nearly fill whole bands, so the real one may well be a semiconductor.", "Spin–orbit coupling takes the ground state's density of states at the Fermi level from 0.04 to 0.00 per eV per atom.", "r²SCAN+rVV10 can choose the wrong magnetic order in a metal."]}}